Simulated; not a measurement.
{"property": "segregation of a dopant, solute or vacancy to a planar fault", "host": "SiC", "host_structure": "4H", "fault": "stacking fault (4,1) on (0 0 0 1)", "guest": "Sn on a site of Si, neutral", "series": ["Guests on sites of Si at the stacking fault (4,1) on (0 0 0 1) in 4H-SiC"], "definition": "A segregation energy is that of the cell with the guest at a site, less that with it at the reference, 10.4 Å from the fault's middle. A negative one means that the fault binds the guest. The fault's numbers are Zhdanov's, counted towards the Si face. The record is for this charge alone, which needn't be the stable one. The perfect crystal has two unlike sites, and the reference is the lower, which is hexagonal. Far from the fault the cubic one lies 0.044 eV higher in r²SCAN, and that much of such a site's energy isn't the fault's doing.", "method": "r²SCAN in VASP 6.6.1, with plane waves and PAW, in a fixed periodic cell of 216 sites, in which the faults lie 23 Å apart and the guest 10.7 Å from its images. The learned potential PET-MAD, which knows no charge, relaxed 24 starts, with the guest or its neighbours pushed off each site. r²SCAN relaxed every atom, from each ideal site, shaken and without symmetry. It took the PAW files C, Si and Sn_d, and our own optimiser moved the atoms. Any Bader charges are critic2's, on VASP's grid, and any moments are within the PAW spheres. The plane waves had a cutoff of 500 eV, with Gaussian smearing of 0.01 eV, and energies are taken to zero width. The k-mesh was 2×2×1, shifted off Γ. Each final structure was run with and without spin, unless it had closed shells and a gap of over 0.4 eV, and the lower state kept. HSE06 and PBEsol repeated the main sites as single points on r²SCAN's structures, at 500 and 500 eV. The structures were scaled by 1.001 for PBEsol, which brings the pure host to that functional's own volume. HSE06 began from r²SCAN's spin, at the one k-point (¼, ¼, ¼) and with a coarser grid for the orbitals, and its energies add r²SCAN's change from those to its own mesh and grid. There is no spin–orbit coupling, and no vibration or temperature. Neighbours are listed out to 2.30 Å, or to 1.22 times the nearest one's distance if that is more. The clean fault's and the perfect crystal's values are from smaller cells, with their own meshes and cutoffs.", "known_errors": "No segregation energy has been checked against a measurement. Wider or longer cells moved ten guests' energies by 0.003 eV (3%) on average, and at most by 0.019. A search with about three times the starts, and harder shakes, changed one of 32 cases drawn at random by over 0.01 eV: an interstitial H, by 0.08. None of those guests had a lone pair. Any checks and tests that are quoted were made in another program, our DFT code, on like cells. On 33 cases in semiconductors, the two programs' segregation energies differed on average by 0.005 eV (2%) in r²SCAN and 0.004 (2%) in HSE06, and at most by 0.04 of 1.5 eV.", "segregation_energy_on_the_site_nearest_the_fault's_middle_eV": {"r2SCAN": 0.045, "HSE06": 0.043, "PBEsol": 0.041}, "agreement": "The methods agree on the sign. They span 0.004, or 9% of their mean size.", "lowest_site_near_the_fault": {"height_ang": 2.82, "segregation_energy_eV": {"r2SCAN": 0.0, "HSE06": 0.0, "PBEsol": -0.001}}, "sites": [{"height_ang": 0.31, "segregation_energy_eV": {"r2SCAN": 0.045, "HSE06": 0.043, "PBEsol": 0.041}, "r2SCAN": {"without_the_guest": {"stacking": "cubic", "neighbours_ang": "3 C at 1.883, 1 C at 1.888"}, "neighbours_ang": "3 C at 2.085, 1 C at 2.092", "move_off_the_site_ang": 0.0, "bader_charge_e": 1.5, "gap_on_a_mesh_that_misses_the_band_edges_eV": 2.56}}, {"height_ang": -2.21, "segregation_energy_eV": {"r2SCAN": 0.042, "HSE06": 0.041, "PBEsol": 0.039}, "r2SCAN": {"without_the_guest": {"stacking": "cubic", "neighbours_ang": "3 C at 1.883, 1 C at 1.888"}, "neighbours_ang": "3 C at 2.085, 1 C at 2.092", "move_off_the_site_ang": 0.0, "bader_charge_e": 1.5, "gap_on_a_mesh_that_misses_the_band_edges_eV": 2.55}}, {"height_ang": 2.82, "segregation_energy_eV": {"r2SCAN": 0.0, "HSE06": 0.0, "PBEsol": -0.001}, "r2SCAN": {"without_the_guest": {"stacking": "hexagonal", "neighbours_ang": "3 C at 1.885, 1 C at 1.893"}, "neighbours_ang": "3 C at 2.087, 1 C at 2.093", "move_off_the_site_ang": 0.0, "bader_charge_e": 1.5, "gap_on_a_mesh_that_misses_the_band_edges_eV": 2.55}}, {"height_ang": -4.72, "segregation_energy_eV": {"r2SCAN": 0.04}, "r2SCAN": {"without_the_guest": {"stacking": "cubic", "neighbours_ang": "3 C at 1.882, 1 C at 1.888"}, "neighbours_ang": "3 C at 2.086, 1 C at 2.091", "move_off_the_site_ang": 0.01, "bader_charge_e": 1.6, "gap_on_a_mesh_that_misses_the_band_edges_eV": 2.51}}, {"height_ang": -9.76, "segregation_energy_eV": {"r2SCAN": 0.044}, "r2SCAN": {"without_the_guest": {"stacking": "cubic", "neighbours_ang": "3 C at 1.882, 1 C at 1.887"}, "neighbours_ang": "4 C at 2.087", "move_off_the_site_ang": 0.01, "bader_charge_e": 1.6, "gap_on_a_mesh_that_misses_the_band_edges_eV": 2.5}}, {"height_ang": 10.38, "role": "the reference", "stands_at_eV": 0.0, "r2SCAN": {"without_the_guest": {"stacking": "hexagonal", "neighbours_ang": "3 C at 1.885, 1 C at 1.893"}, "neighbours_ang": "3 C at 2.087, 1 C at 2.094", "move_off_the_site_ang": 0.0, "bader_charge_e": 1.5, "gap_on_a_mesh_that_misses_the_band_edges_eV": 2.51}}], "relaxation_volume_at_the_reference_from_the_cell's_pressure_r2SCAN_ang3": 9.7, "clean_fault_r2SCAN": {"energy_mJ_per_m2": 15.2, "expansion_along_the_normal_ang": -0.001, "volume_for_each_site_ang3": 10.31}, "perfect_crystal_r2SCAN": {"space_group": "P6_3mc (186)", "unstrained_cell_to_which_the_indices_refer": {"a_ang": 3.076, "b_ang": 3.076, "c_ang": 10.071, "alpha": 90.0, "beta": 90.0, "gamma": 120.0}, "bulk_modulus_at_fixed_shape_and_sites_GPa": 228, "unstrained_gap_on_its_own_denser_mesh_eV": 2.61}, "structures_r2SCAN": {"about": "The atoms are those nearest the guest, in Å from it, with z along the fault's normal.", "cell_ang": [[9.228, -5.328, 0.0], [0.0, 10.655, 0.0], [0.0, 0.0, 22.658]], "at_a_height_of_0.31_ang": ["Sn 0.000 0.000 0.000", "C -1.702 -0.982 -0.696", "C 0.000 1.965 -0.695", "C 1.702 -0.982 -0.695", "C 0.000 0.000 2.092", "Si -1.570 -2.697 -0.006", "Si 1.551 2.708 -0.006", "Si 3.121 -0.011 -0.006", "Si 1.570 -2.697 -0.006", "Si -3.121 -0.011 -0.006", "Si -1.550 2.709 -0.006", "Si -1.569 -0.906 -2.550", "Si 0.000 1.812 -2.550", "Si 1.569 -0.906 -2.550", "Si 1.554 0.898 2.567", "Si 0.000 -1.794 2.567", "Si -1.555 0.898 2.567"], "at_the_reference": ["Sn 0.000 0.000 0.000", "C -1.701 -0.982 -0.706", "C 1.701 -0.982 -0.706", "C 0.000 1.964 -0.706", "C 0.000 0.000 2.094", "Si 1.547 2.710 -0.011", "Si 3.120 -0.014 -0.011", "Si -1.573 -2.694 -0.011", "Si 1.573 -2.694 -0.011", "Si -3.120 -0.014 -0.011", "Si -1.547 2.710 -0.011", "Si -1.555 -0.898 2.565", "Si 1.556 -0.898 2.565", "Si 0.001 1.796 2.565", "Si -1.569 -0.905 -2.559", "Si 1.568 -0.904 -2.559", "Si 0.000 1.812 -2.559"]}, "run_times": ["r²SCAN relaxation of the perfect crystal, in VASP (8 atoms): 614 s on 16 vCPUs (AMD EPYC).", "r²SCAN relaxation of a fault, with single points of it and of the perfect crystal, in VASP (18 atoms): 239 s on 32 vCPUs (AMD EPYC).", "a search of a guest's sites and forms on the learned potential PET-MAD (216 atoms): 119 s on 16 vCPUs (AMD EPYC).", "r²SCAN runs of the wide cell without a guest, in VASP, 2 runs (216 atoms): 589 to 3,154 s each on 32 vCPUs (AMD EPYC).", "r²SCAN relaxation and single point of a guest at one site, in VASP, 6 runs (216 atoms): 2,080 to 3,924 s each on 32 vCPUs (AMD EPYC).", "HSE06 single points on r²SCAN's structures, in VASP, 4 runs (216 atoms): 1,181 to 1,596 s each on 32 vCPUs (AMD EPYC).", "PBEsol search for the perfect crystal's volume, in VASP (8 atoms): 41 s on 16 vCPUs (AMD EPYC).", "PBEsol single points on r²SCAN's structures, in VASP, 4 runs (216 atoms): 187 to 493 s each on 32 vCPUs (AMD EPYC, Intel Xeon)."]}